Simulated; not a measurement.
{"formula": "LuCmV2O8", "space_group": "I-4m2", "property": "effective masses", "method": {"name": "r²SCAN without spin–orbit coupling or phonons, as the bare bands' conductivity masses, averaged over each edge's carriers at 300 K", "program": "The DFT code and BoltzTraP2 26.3.1"}, "notes": ["A carrier's mass is the harmonic mean over directions.", "The distance to the next band is the least at one k-point, among the states within 0.1 eV of the edge.", "A density-of-states mass is that of one band with both spins which would hold as many carriers.", "r²SCAN puts lutetium's filled 4f level too high, so it may form the valence top here or mix into it, where a real crystal's doesn't.", "The moments are held in their order, which a real crystal may have lost at 300 K. Another order, even of nearly the same energy, can halve or double a heavy mass.", "In reality an actinide's 5f bands are much changed by spin–orbit coupling and by correlation, which are left out, so the figures for any edge that is made of them are only a rough guide.", "Coordinates of k are in the reciprocal axes of the conventional cell.", "The remaining notes are on the crystal's structure and ground state.", "Nearly all the compounds of Cm from which the hull is built are copies of like elements' compounds, so a missing competing phase is likelier than usual.", "The gap in r²SCAN is typically 20 to 30% too narrow, by our tests.", "With spin–orbit coupling a gap in r²SCAN is usually too narrow, so it needn't be nearer the real one than the gap without.", "r²SCAN can choose the wrong magnetic order, or give one to a crystal that really has none."], "caution": "Some of these results are doubtful; see the notes after them.", "structure": {"cell": {"a": 7.163, "c": 6.307}, "sites": [["Lu", "2a", 0, 0, 0], ["Cm", "2c", 0, 0.5, 0.25], ["V", "2b", 0, 0, 0.5], ["V", "2d", 0, 0.5, 0.75], ["O", "8i", 0.1798, 0, 0.6773], ["O", "8i", 0.312, 0, 0.0822]], "relaxed_in": "r²SCAN", "starting_structure": "a guess, made by putting other elements into another crystal's structure, with its cell estimated from like compounds, by learned potentials and a fit to DFT's volumes"}, "values": {"electron_mass_mₑ": 1.1, "electron_masses_by_direction_mₑ": {"in the ab plane": 1.3, "along c": 0.95}, "electron_density_of_states_mass_mₑ": 0.71, "effective_density_of_conduction_states_at_300_K_per_cm3": 1.5e+19, "conduction_bottom_at": "Γ", "distance_to_the_next_conduction_band_of_its_spin_eV": 0.51, "distance_to_the_conduction_bottom_of_the_other_spin_eV": 0.1, "hole_mass_mₑ": 9.7, "hole_masses_by_direction_mₑ": {"in the ab plane": 13, "along c": 6.3}, "hole_density_of_states_mass_mₑ": 11, "effective_density_of_valence_states_at_300_K_per_cm3": 9.5e+20, "valence_top_at": "zone-boundary point k = (1, 0, 0)", "distance_to_the_next_valence_band_of_its_spin_eV": 0.0, "distance_to_the_valence_top_of_the_other_spin_eV": 0.97}, "ground_state": {"method": "r²SCAN", "program": "dft", "energy_above_hull_meV_per_atom": 12, "magnetic_order": "ferromagnetic", "kind_of_order_is_decided_in_this_method": false}, "notes_on_the_results": {"notes": ["Two bands of one spin meet at the valence top, to within 5 meV.", "HSE06 puts the valence top at Γ, so the holes' masses may differ from these.", "The gap of these bands, 2.37 eV, is well under HSE06's, 3.98, so their edges may be other states than the real ones, or have other shapes.", "The remaining notes are on the crystal's structure and ground state.", "The magnetic order is undecided, since the lowest states are too close to rank with confidence.", "The gap depends on the order: in r²SCAN and on the same k-points, another state, with opposed spins and no net moment, has a gap that is 0.11 eV wider."], "on_the_method": {"known_error": "We have no test on magnets or on bands as narrow as its holes', whose masses depend strongly on the functional, and whose real carriers often hop as small polarons."}}, "run_times": {"this_property": ["r²SCAN single point with band energies, 5 runs (12 atoms, 256 k-points, spin-polarised): from 26 s (bands at 39 k-points) to 1.7 min (bands at 167 k-points) on 16 vCPUs, summing to 5.8 min.", "BoltzTraP2, band interpolation and Boltzmann transport (12 atoms, 9 bands, 206 irreducible k-points): 7 s on 4 vCPUs (Intel Xeon).", "Together these used 93 vCPU-minutes."]}}